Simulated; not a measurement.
{"subject": "a clean grain boundary", "material": "NiAl (CsCl type)", "boundary": "Σ37 (743)[-111] symmetric tilt boundary", "method": "Plane-wave PAW DFT in our DFT code, at 0 K, without vibrations or spin–orbit coupling. The cell is a periodic bicrystal of 140 atoms, with two equivalent boundaries about 12 Å apart. r²SCAN relaxed its atoms (to 0.01 eV/Å, from a shaken start in place of the program's test for saddles) and its third vector, with the other two held at r²SCAN's bulk lattice. The boundary's energy is the bicrystal's excess over the perfect crystal, on the same k-points in the plane. The work of separation is the energy to part one boundary into two faces in the same repeat, so it has no plastic work and no larger reconstruction. The faces are as the cut leaves them, and may keep part of the boundary. r²SCAN relaxed the faces on a coarser mesh, and their energy is on the bicrystal's. The values in PBEsol and RPBE are single points on r²SCAN's structures, scaled evenly to each method's own bulk volume. The bicrystal's mesh has 46 k-points, a Gaussian smearing of 0.15 eV is extrapolated to none, and the smooth cutoff's middle is 480 eV in r²SCAN, 450 eV in PBEsol and 450 eV in RPBE. The search for lower electronic states was on for these energies.", "search": "Potentials only proposed the structures. 5,056 trials, many with annealing, varied the grains' slide and the boundary's number of atoms, in one coincidence cell alone, at the crystal's own composition. Most ran on the learned potential NEP89, and the learned potential PET-MAD ranked the best. The first two searches, which were independent, ended on the same energy. r²SCAN relaxed 4 candidates, and this is the lowest that ended soundly, or the simplest within 0.003 J/m² plus 0.7% of it. The cut is the weakest that the potential found among 128 flat and wavy ones, with the two weakest compared in r²SCAN.", "lab_check": "Our energies of conducting compounds' boundaries have no lab check, as we found no usable measurement.", "our_tests": "These are of samples from all our crystals. Of 62 boundaries searched again, about three times as long and from other seeds, 4 fell by 3 to 5% in energy and no other by over 1%. In 30, grains 1.7 times as thick changed the energy by 1.3% on average (at most 6.5%), and the excess volume by 0.03 Å (10% of its mean). Relaxing 13 again, with no symmetry and the program's own tolerances and test for saddles, left 12 within 0.5%, while one grain of the other transformed. On six, VASP's r²SCAN was within 3% of our DFT code's in the work of separation, and in the energy within 4%, or 0.003 J/m² for a twin of 0.02.", "doubts": ["Its work of separation is an upper bound, as a larger repeat or a further search may find a weaker cut.", "Some of these results are doubtful; see the notes after them."], "geometry": {"relation": "The upper grain is the lower one turned by 180° about the boundary's normal.", "disorientation_deg": 50.6, "lower_grain's_directions": {"x": "[-111]", "y": "[1 -10 11]"}, "r²SCAN_lattice_constants_A": [2.864, 2.864, 2.864], "in_series": ["symmetric tilt about [-111], at 50.6° (the tilt angle, which is 0° on (110))"]}, "boundary_energy_J_m2": {"r²SCAN": 0.972, "PBEsol": 0.916, "RPBE": 0.8}, "work_of_separation_J_m2": {"r²SCAN": 3.2, "PBEsol": 3.33, "RPBE": 2.59}, "agreement": "The methods agree on the sign of the boundary's energy, and span 18% of r²SCAN's value. The methods agree on the sign of the work of separation, and span 23% of r²SCAN's value.", "r²SCAN_form": {"about": "A bond joins unlike atoms within 3.1 Å, so any between like atoms go uncounted. An atom is disturbed if its nearest shells, of twelve or more atoms, lie, as a root mean square, over a tenth of the shortest bond from their places in either grain. A hole's radius is the distance from its middle to the nearest nucleus. Counts are for one boundary.", "excess_volume_A3_per_A2": 0.16, "repeat_in_coincidence_cells": 1, "repeat's_area_A2": 70.5, "the_boundary's_plane_is": "no mirror or glide plane", "disturbed_atoms_per_nm2": 36.9, "net_bonds_missing_per_nm2": 12.8, "bonds_cut_in_separation_per_nm2": 26.9, "shortest_distances_A": {"bicrystal": {"Al–Al": 2.57, "Al–Ni": 2.33, "Ni–Ni": 2.49}, "bulk": {"Al–Al": 2.86, "Al–Ni": 2.48, "Ni–Ni": 2.86}}, "roomiest_hole's_radius_A": {"bicrystal": 1.9, "bulk": 1.6}}, "r²SCAN_sites": {"about": "The 12 most disturbed of the boundary's unlike sites, and then the bulk's.", "columns": ["element", "height_over_the_boundary_A", "in_each_repeat", "bonds", "shortest_bond_A", "mean_bond_A", "voronoi_volume_A3"], "rows": [["Ni", 0.06, 1, 7, 2.33, 2.42, 11.6], ["Al", 0.04, 1, 7, 2.35, 2.43, 11.8], ["Ni", 0.15, 1, 8, 2.47, 2.54, 12.6], ["Al", 0.15, 1, 8, 2.47, 2.53, 12.6], ["Al", 0.14, 1, 8, 2.48, 2.5, 12.2], ["Ni", 0.14, 1, 8, 2.48, 2.51, 12.2], ["Al", 0.27, 1, 8, 2.45, 2.61, 13.7], ["Ni", 0.49, 1, 7, 2.46, 2.54, 13.6], ["Al", -1.16, 1, 7, 2.46, 2.52, 12.8], ["Ni", -1.15, 1, 7, 2.46, 2.51, 12.6], ["Al", -1.16, 1, 7, 2.39, 2.44, 11.6], ["Al", -1.16, 1, 7, 2.42, 2.47, 12.0], ["Ni", "bulk", null, 8, 2.48, 2.48, 11.7], ["Al", "bulk", null, 8, 2.48, 2.48, 11.7]]}, "r²SCAN_other_forms": [{"repeat_in_coincidence_cells": 1, "boundary_energy_J_m2": 0.98, "excess_volume_A3_per_A2": 0.19}, {"repeat_in_coincidence_cells": 1, "boundary_energy_J_m2": 1.018, "excess_volume_A3_per_A2": 0.23}], "r²SCAN_structure": {"about": "The relaxed bicrystal, in Cartesian Å. One boundary lies at z = 11.81, and the other at about 0.", "cell": [[4.96, 0.0, 0.0], [1.653, 14.223, 0.0], [0.0, 0.0, 23.62]], "atoms": ["Al 1.64 5.60 0.04", "Ni 4.11 5.58 0.06", "Ni 4.14 1.64 0.14", "Al 1.65 1.67 0.14", "Ni 5.72 11.85 0.15", "Al 3.23 11.84 0.15", "Al 3.23 7.85 0.27", "Ni 5.69 7.87 0.49", "Ni 0.81 3.73 1.36", "Al 3.33 3.72 1.40", "Ni 2.40 13.93 1.41", "Al 4.91 13.94 1.46", "Ni 2.30 9.88 1.47", "Al 4.81 9.92 1.55", "Ni 2.54 5.91 2.20", "Al 5.00 5.89 2.21", "Ni 2.47 1.78 2.49", "Al 4.97 1.79 2.51", "Ni 4.01 11.98 2.54", "Al 1.54 11.98 2.57", "Ni 4.00 8.01 2.85", "Al 1.54 8.01 2.90", "Al 1.75 3.94 3.57", "Ni 4.27 3.94 3.62", "Al 3.26 14.09 3.72", "Ni 5.76 14.10 3.74", "Al 3.13 10.07 3.86", "Ni 5.60 10.08 3.87", "Ni 0.92 6.06 4.47", "Al 3.37 6.05 4.47", "Al 3.38 2.01 4.82", "Ni 0.92 2.01 4.83", "Al 4.84 12.18 4.93", "Ni 2.36 12.18 4.93", "Al 4.84 8.16 5.23", "Ni 2.34 8.14 5.27", "Ni 2.65 4.13 5.87", "Al 5.11 4.13 5.90", "Al 4.96 0.10 6.05", "Ni 2.48 0.10 6.05", "Ni 3.94 10.26 6.18", "Al 1.49 10.25 6.18", "Ni 4.21 6.21 6.80", "Al 1.72 6.19 6.85", "Ni 4.23 2.22 7.17", "Al 1.75 2.23 7.18", "Ni 5.73 12.40 7.26", "Al 3.26 12.40 7.26", "Al 3.19 8.31 7.52", "Ni 5.63 8.29 7.55", "Al 3.42 4.31 8.26", "Ni 0.94 4.32 8.29", "Ni 0.85 0.29 8.36", "Al 3.34 0.30 8.38", "Ni 2.38 10.45 8.42", "Al 4.88 10.46 8.45", "Ni 2.60 6.37 9.28", "Al 5.03 6.37 9.29", "Al 5.02 2.37 9.55", "Al 1.66 12.56 9.57", "Ni 4.16 12.58 9.60", "Ni 2.55 2.39 9.60", "Ni 4.05 8.55 9.70", "Al 1.60 8.53 9.72", "Al 1.72 4.48 10.65", "Al 3.28 10.61 10.65", "Al 1.69 0.37 10.65", "Ni 4.23 4.46 10.66", "Ni 5.80 10.59 10.68", "Ni 4.20 0.36 10.69", "Al 4.97 8.62 11.85", "Ni 2.50 8.65 11.87", "Ni 2.47 12.58 11.95", "Al 4.96 12.56 11.95", "Ni 0.89 2.37 11.96", "Al 3.38 2.38 11.96", "Al 3.39 6.37 12.08", "Ni 0.93 6.35 12.30", "Ni 5.80 10.49 13.17", "Al 3.28 10.50 13.21", "Ni 4.21 0.29 13.22", "Al 1.70 0.29 13.27", "Ni 4.31 4.34 13.28", "Al 1.81 4.31 13.36", "Ni 4.08 8.31 14.01", "Al 1.61 8.33 14.02", "Ni 4.14 12.44 14.30", "Al 1.65 12.43 14.32", "Ni 2.61 2.25 14.35", "Al 5.07 2.24 14.38", "Ni 2.62 6.21 14.66", "Al 5.07 6.21 14.71", "Al 4.86 10.28 15.38", "Ni 2.34 10.28 15.43", "Al 3.35 0.13 15.53", "Ni 0.86 0.12 15.55", "Al 3.48 4.15 15.67", "Ni 1.01 4.14 15.68", "Ni 5.70 8.16 16.28", "Al 3.25 8.17 16.28", "Al 3.24 12.21 16.63", "Ni 5.70 12.21 16.64", "Al 1.77 2.04 16.74", "Ni 4.25 2.05 16.74", "Al 1.77 6.06 17.04", "Ni 4.27 6.09 17.08", "Ni 3.96 10.09 17.68", "Al 1.51 10.10 17.71", "Al 1.65 14.12 17.86", "Ni 4.13 14.12 17.86", "Ni 2.67 3.96 17.99", "Al 5.13 3.97 17.99", "Ni 2.40 8.02 18.61", "Al 4.90 8.03 18.66", "Ni 2.38 12.00 18.98", "Al 4.87 11.99 18.99", "Ni 0.88 1.82 19.07", "Al 3.36 1.82 19.07", "Al 3.42 5.91 19.33", "Ni 0.98 5.93 19.36", "Al 3.19 9.92 20.07", "Ni 5.67 9.90 20.10", "Ni 5.77 13.94 20.17", "Al 3.27 13.92 20.19", "Ni 4.24 3.77 20.23", "Al 1.74 3.76 20.26", "Ni 4.02 7.86 21.09", "Al 1.58 7.85 21.10", "Al 1.59 11.85 21.36", "Al 4.96 1.66 21.38", "Ni 2.46 1.65 21.41", "Ni 4.07 11.83 21.41", "Ni 2.57 5.67 21.51", "Al 5.02 5.70 21.53", "Al 4.89 9.74 22.46", "Al 3.33 3.61 22.46", "Al 4.93 13.85 22.46", "Ni 2.39 9.76 22.47", "Ni 0.81 3.63 22.49", "Ni 2.42 13.86 22.50"]}, "notes_on_the_results": {"doubts": ["Few or none of the search's random starts led straight to this form, so a lower one may well exist.", "The grains are distorted even in their middles (an atom's neighbours lie up to 0.22 Å from their places), so the two boundaries interact. ", "Its other forms may differ from it only in their grains' thickness."]}, "run_times": ["search for the boundary's low forms, on the learned potential NEP89 (in LAMMPS) and the learned potential PET-MAD, 4 runs: 1,528 to 1,951 s each on 16 vCPUs (AMD EPYC).", "r²SCAN relaxation of the bulk, in our DFT code (2 atoms): 13 s on 16 vCPUs (AMD EPYC).", "r²SCAN relaxation of one form of the boundary, with single points of it and of the perfect crystal, in our DFT code, 4 runs (140 to 152 atoms): 213 to 386 s each on 32 vCPUs (AMD EPYC, Intel Xeon).", "r²SCAN single points of the bicrystal and the perfect crystal, in our DFT code, 3 runs (140 to 152 atoms): 616 to 958 s each on 32 vCPUs (AMD EPYC).", "search for the weakest cut, on the learned potential PET-MAD (140 atoms): 68 s on 16 vCPUs (Intel Xeon).", "r²SCAN relaxation and single point of the cleaved cell, in our DFT code, 2 runs (140 atoms): 612 to 818 s each on 32 vCPUs (AMD EPYC, Intel Xeon).", "PBEsol relaxation of the bulk, in our DFT code (2 atoms): 12 s on 16 vCPUs (AMD EPYC).", "PBEsol single points of the bicrystal and the perfect crystal, in our DFT code (140 atoms): 278 s on 32 vCPUs (AMD EPYC).", "PBEsol single point of the cleaved cell, in our DFT code (140 atoms): 405 s on 32 vCPUs (AMD EPYC).", "RPBE relaxation of the bulk, in our DFT code (2 atoms): 17 s on 16 vCPUs (AMD EPYC).", "RPBE single points of the bicrystal and the perfect crystal, in our DFT code (140 atoms): 306 s on 32 vCPUs (AMD EPYC).", "RPBE single point of the cleaved cell, in our DFT code (140 atoms): 256 s on 32 vCPUs (AMD EPYC)."]}